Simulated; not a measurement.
{"formula": "Tl2Sn(PO4)2", "space_group": "P-3", "property": "band gap", "method": {"name": "HSE06, without phonons or spin–orbit coupling, but for the values that name the coupling", "program": "dft", "known_error": "In our tests on 56 compounds of Tl, Pb or Bi, HSE06 without spin–orbit coupling missed the measured gap by 0.5 eV on average, and was usually too wide."}, "notes": ["HSE06's band edges were sought on its k-mesh, at points where the ground state's bands lie at or near their edges, and where its own levels pointed to a narrower gap. So a place that symmetry doesn't fix is usually taken from those bands, and is only rough.", "The change that spin–orbit coupling makes to the gap is from HSE06 made self-consistent with it.", "In our tests on 16 gaps under 4 eV, HSE06 with the coupling was 0.2 eV narrower than measured on average, and it can be 1 eV narrower in an ionic crystal.", "Coordinates of k are in the reciprocal axes of the conventional cell."], "values": {"band_gap_eV": 4.97, "gap_type": "indirect", "valence_top_at": "near k = (0.31, 0.31, 0.05)", "conduction_bottom_at": "L", "least_direct_gap_eV": 5.05, "least_direct_gap_at": "L", "band_gap_with_spin_orbit_eV": 4.8, "least_direct_gap_with_spin_orbit_eV": 4.9}, "structure": {"cell": {"a": 4.97, "c": 9.744}, "sites": [["Tl", "2d", "1/3", "2/3", 0.3586], ["Sn", "1a", 0, 0, 0], ["P", "2d", "1/3", "2/3", 0.8241], ["O", "2d", "1/3", "2/3", 0.6681], ["O", "6g", 0.0579, 0.3567, 0.876]], "relaxed_in": "r²SCAN", "starting_structure": "a guess, made by putting other elements into another crystal's structure, and relaxing or resizing it with learned potentials"}, "ground_state": {"method": "r²SCAN", "program": "dft", "energy_above_hull_meV_per_atom": 0, "band_gap_eV": 4.18, "band_gap_with_spin_orbit_eV": 4.02, "magnetic_order": "none"}, "run_times": {"this_property": ["HSE06 single point with band energies, 2 runs (13 atoms, 32 k-points): 28 s (bands at 2 k-points) and 29 s (bands at 1 k-point) on 16 vCPUs (Intel Xeon).", "HSE06+SOC single point with band energies (13 atoms, 32 k-points, bands at 2 k-points): 2.9 min on 16 vCPUs (Intel Xeon).", "Together these used 61 vCPU-minutes."]}}